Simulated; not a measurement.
{"material": "P4₂/nmc HfO₂(001) on Pnma CaSnO₃(010)", "family": "junctions of semiconductors and insulators", "design": {"substrate": "CaSnO3", "film": "HfO2 P4_2/nmc", "fit": 1}, "method": "One abrupt interface between two stoichiometric slabs in vacuum, at 0 K, with the film strained to the substrate. Indices are on the axes of each space group's standard setting. Each crystal was relaxed beforehand in r²SCAN+rVV10 in VASP. The learned potential PET-MAD ranked its faces and endings, and with D3 chose the arrangement, and but for magnetic metals and some other magnets set the film's thinning and inner displacements and each slab's far face, which DFT holds as they are. r²SCAN+rVV10 in our DFT code (PAW, 480 eV, dipole correction) relaxed up to 6 Å on each side of the interface, and the same atoms of each slab alone, for up to three pairs of endings. The values are those of the pair with the highest work of separation less the cost of its two cuts, which is the potential's less what the bare slabs gain in DFT. Band edges are those of the unstrained bulk crystals in HSE06, plus any spin–orbit shift from r²SCAN in VASP, lined up by the atoms' potentials in each slab's middle, and followed to the interface along any field there.", "check_against_measurements": {"summary": "The valence offsets were compared with published measurements on 103 pairs, whatever face was measured, and the conduction offsets on 40, many of them derived from measured gaps. They were 0.91 and 0.93 eV off (root mean square). Half of the valence offsets were within 0.38 eV, but 19 missed by over 1 eV, and the worst by 3.9 eV. Sorted afterwards, those with a face that is said to be made neutral by a partly filled plane, or with a warning of a field, did no better than predicting no change, and those with a gap of over 6 eV were about 1.2 eV off. The work and the dipole are unchecked. About a fifth of the library was added after this comparison: most of its magnets, ordered alloys and semimetals, every crystal of over 24 atoms, and those with Pr, Nd or a noble gas.", "properties": {"valence offset": {"bar": "missed, with a mean error in a change of 0.92 eV, against a bar of 0.35 and 1.76 for predicting no change", "least_change_taken_as_resolved": "0.95 eV"}, "conduction offset": {"bar": "missed, with a mean error in a change of 0.70 eV, against a bar of 0.35 and 1.42 for predicting no change", "least_change_taken_as_resolved": "0.95 eV"}}}, "warnings": ["Nothing tests how far the two crystals would react in time, or whether this interface could be grown. Other faces, endings or oxygen contents can give very different values."], "caution": "Some of these results are doubtful; see the notes after them.", "substrate": {"formula": "CaSnO3", "space_group": "Pnma", "lattice_lengths_A": [5.683, 7.885, 5.51], "face": "(010)", "cells_in_the_ending": 1, "outer_planes_before_relaxing": "O₂, Sn₂ at 0.4 Å, O₂ at 0.9 Å, Ca₂O₂ at 2.4 Å", "on_the_relaxed_bare_face": "each element's outermost atom lies at a depth of 0.0 Å for O, 0.4 Å for Sn and 2.3 Å for Ca", "hse06_gap_eV": 4.21, "r2scan_rvv10_gap_without_spin_orbit_coupling_eV": 3.25, "spin_orbit_coupling_included": true, "bare_ionisation_energy_eV": 7.57, "bare_electron_affinity_eV": 3.36}, "film": {"formula": "HfO2", "space_group": "P4_2/nmc", "lattice_lengths_A": [3.564, 3.564, 5.152], "face": "(001)", "cells_in_the_ending": 1, "outer_planes_before_relaxing": "O, Hf at 1.0 Å, O at 2.1 Å, O at 2.6 Å", "on_the_relaxed_bare_face": "each element's outermost atom lies at a depth of 0.0 Å for O and 0.9 Å for Hf", "note": "The lattice lengths are the unstrained crystal's, and the bare levels the strained film's.", "hse06_gap_eV": 6.3, "r2scan_rvv10_gap_without_spin_orbit_coupling_eV": 5.16, "spin_orbit_coupling_included": true, "bare_ionisation_energy_eV": 8.96, "bare_electron_affinity_eV": 2.65}, "fit": "5 cells of HfO₂(001) on 2 of CaSnO₃(010), with [2-10] along [101], in 62.6 Å² and 205 atoms; the film is strained by +0.8% and −2.2% in the plane and +0.5% along its normal", "values": {"valence_offset_eV": -0.03, "conduction_offset_eV": 2.06, "work_of_separation_J_per_m2": 1.93, "shortest_distance_across_A": 2.01, "interface_dipole_eV": 1.35, "alignment": "between types I and II, as the two valence edges are nearly level"}, "standard_errors": {}, "definitions": {"valence_offset_eV": "The film's valence edge less the substrate's.", "conduction_offset_eV": "The film's conduction edge less the substrate's.", "work_of_separation_J_per_m2": "The energy to part the interface into two relaxed slabs, with the film still strained.", "shortest_distance_across_A": "The shortest distance between an atom of the substrate and one of the film.", "interface_dipole_eV": "How far joining raises the film's levels against the substrate's, from where a common vacuum level puts them."}, "search": ["the learned potential PET-MAD, with D3's dispersion, relaxed 32 placings of 2 pairs of endings, and has a work of separation of 1.82 J/m² for this one", "CaSnO₃ ends, before relaxing and in one cell of its face, in O₂, Sn₂ at 0.4 Å, O₂ at 0.9 Å, Ca₂O₂ at 2.4 Å", "HfO₂ ends, before relaxing and in one cell of its face, in O, Hf at 1.0 Å, O at 2.1 Å, O at 2.6 Å"], "other_endings": ["in the same DFT with CaSnO₃ ending in Ca₂O₂, O₂ at 1.5 Å, Sn₂ at 2.0 Å, O₂ at 2.4 Å, which ranks 0.70 J/m² behind: valence offset −0.68 eV, conduction offset +1.42 eV, dipole +2.17 eV and work of separation 1.23 J/m², with a bare ionisation energy of 6.11 eV for CaSnO₃ and Hf–O nearest across (its joined cell's furthest atom, of O, moved 1.43 Å; less sure, for a rearranged joined cell)"], "bonding": "shortest distance across 2.01 Å (O–Sn, the film's atom first); contacts within 1.17 times their covalent radii and 0.7 Å of both atoms' shortest: O–Sn 6.4 per nm² at 2.01–2.16 Å, Hf–O 6.4 per nm² at 2.08–2.25 Å", "structure": {"cell_A": [[5.51, 5.683, 0.0], [-5.51, 5.683, 0.0], [0.0, 0.0, 50.4]], "symbols": "Ca Ca O O O O Sn Sn O O Ca Ca O O O O Sn Sn O O Ca Ca O O O O Sn Sn O O Ca Ca O O O O Sn Sn O O Ca Ca O O O O Sn Sn O O Ca Ca O O O O Sn Sn O O Ca Ca O O O O Sn Sn O O Ca Ca O O O O Sn Sn O O Ca Ca O O O O Sn Sn O O Ca Ca O O O O Sn Sn O O O Hf O O Hf O O Hf O O Hf O O Hf O O Hf O O Hf O O Hf O O Hf O O Hf O O Hf O O Hf O O Hf O O Hf O O Hf O O Hf O O Hf O O Hf O O Hf O O Hf O O Hf O O Hf O O Hf O O Hf O O Hf O O Hf O O Hf O O Hf O O Hf O O Hf O O Hf O O Hf O O Hf O O Hf O O Hf O", "substrate_atoms": 100, "positions_from_the_learned_potential_A": [[-2.63, 6.04, 6.77], [-0.13, 3.2, 6.77], [-2.28, 8.3, 6.58], [5.04, 5.46, 6.58], [1.04, 1.75, 8.15], [1.72, 4.59, 8.15], [-5.49, 5.69, 8.54], [2.74, 2.85, 8.54], [-1.05, 9.63, 8.96], [-1.71, 6.78, 8.96], [2.83, 5.37, 10.53], [-0.07, 8.21, 10.53], [2.18, 3.06, 10.51], [-4.94, 5.9, 10.51], [-1.67, 6.82, 12.06], [-1.09, 9.67, 12.06], [2.76, 2.84, 12.48], [0.0, 0.0, 12.48], [1.67, 4.54, 12.91], [1.09, 1.7, 12.91], [-2.83, 5.99, 14.45], [0.08, 3.15, 14.45], [-2.19, 8.31, 14.45], [4.94, 5.47, 14.45], [1.09, 1.7, 16.0], [1.67, 4.54, 16.0], [0.0, 0.0, 16.43], [2.76, 2.84, 16.43], [-1.09, 9.67, 16.85], [-1.67, 6.82, 16.85], [2.83, 5.38, 18.4], [-0.08, 8.22, 18.4], [2.19, 3.06, 18.4], [-4.94, 5.9, 18.4], [-1.66, 6.83, 19.96], [-1.08, 9.67, 19.93], [2.76, 2.85, 20.36], [5.49, 5.68, 20.38], [1.66, 4.55, 20.72], [1.07, 1.7, 20.7], [-2.79, 5.98, 22.27], [0.14, 3.2, 22.2], [-2.21, 8.44, 22.34], [4.75, 5.37, 22.42], [1.06, 1.59, 23.51], [1.48, 4.38, 23.85], [-0.02, 0.13, 24.24], [2.58, 2.67, 24.31], [-1.58, 9.02, 25.72], [-1.9, 6.64, 24.28], [2.88, 6.04, 6.77], [-0.13, 8.88, 6.77], [-2.28, 2.62, 6.58], [-0.47, 5.46, 6.58], [1.04, 7.43, 8.15], [-3.79, 4.59, 8.15], [0.02, 5.69, 8.54], [2.74, 8.53, 8.54], [-1.05, 3.94, 8.96], [3.8, 6.78, 8.96], [-2.68, 5.37, 10.53], [-0.07, 2.53, 10.53], [2.18, 8.75, 10.51], [0.57, 5.9, 10.51], [3.84, 6.82, 12.06], [-1.09, 3.98, 12.06], [2.76, 8.52, 12.48], [0.0, 5.68, 12.48], [-3.84, 4.54, 12.91], [1.09, 7.38, 12.91], [2.68, 5.99, 14.45], [0.08, 8.83, 14.45], [-2.19, 2.62, 14.45], [-0.57, 5.47, 14.45], [1.09, 7.38, 16.0], [-3.84, 4.54, 16.0], [0.0, 5.68, 16.43], [2.76, 8.52, 16.43], [-1.09, 3.98, 16.85], [3.84, 6.82, 16.85], [-2.68, 5.38, 18.4], [-0.08, 2.54, 18.4], [2.19, 8.74, 18.4], [0.57, 5.9, 18.4], [3.84, 6.83, 19.97], [-1.1, 3.99, 19.94], [-2.75, 2.84, 20.38], [-0.0, 5.69, 20.34], [-3.87, 4.53, 20.78], [1.11, 7.38, 20.78], [2.53, 5.94, 22.37], [0.08, 8.77, 22.29], [-2.1, 2.67, 22.41], [-0.51, 5.45, 22.32], [1.21, 7.32, 23.78], [-4.02, 4.43, 23.67], [-0.05, 5.82, 24.34], [-2.72, 3.0, 24.32], [-1.14, 4.24, 25.28], [3.99, 7.04, 25.05], [1.73, 7.62, 43.82], [3.38, 7.06, 42.84], [-1.57, 3.08, 41.92], [1.73, 7.63, 41.19], [-3.25, 3.65, 40.22], [-1.59, 3.1, 39.2], [1.72, 7.65, 38.62], [3.37, 7.07, 37.58], [-1.59, 3.1, 36.56], [1.72, 7.64, 36.04], [-3.24, 3.66, 35.01], [-1.59, 3.1, 33.95], [1.72, 7.64, 33.46], [3.37, 7.07, 32.4], [-1.61, 3.09, 31.33], [1.7, 7.63, 30.92], [-3.36, 3.61, 29.81], [-1.73, 3.44, 28.66], [1.53, 7.64, 28.4], [3.02, 6.95, 27.1], [2.09, 8.57, 26.2], [-0.48, 0.81, 43.82], [-4.33, 5.92, 42.84], [1.73, 1.94, 41.92], [-0.47, 0.81, 41.19], [0.06, 2.52, 40.22], [1.72, 1.96, 39.2], [-0.49, 0.83, 38.62], [-4.35, 5.94, 37.58], [1.72, 1.96, 36.56], [-0.49, 0.82, 36.04], [0.06, 2.53, 35.01], [1.72, 1.96, 33.95], [-0.49, 0.82, 33.46], [-4.35, 5.94, 32.4], [1.83, 1.92, 31.45], [-0.45, 0.87, 30.76], [-0.12, 2.67, 29.71], [1.69, 2.08, 28.88], [-0.69, 1.21, 28.1], [-4.43, 6.34, 27.34], [1.56, 2.22, 26.16], [0.63, 4.22, 43.82], [2.28, 3.65, 42.84], [2.83, 5.35, 41.92], [0.63, 4.22, 41.19], [1.16, 5.93, 40.22], [2.82, 5.37, 39.2], [0.62, 4.24, 38.62], [2.27, 3.66, 37.58], [2.82, 5.37, 36.56], [0.61, 4.23, 36.04], [1.16, 5.94, 35.01], [2.82, 5.37, 33.95], [0.61, 4.23, 33.46], [2.27, 3.66, 32.4], [2.87, 5.37, 31.38], [0.63, 4.22, 30.85], [1.17, 5.97, 29.85], [2.85, 5.35, 28.8], [0.61, 4.14, 28.16], [2.43, 3.68, 27.32], [2.27, 5.36, 26.32], [-1.58, 8.76, 43.82], [0.07, 8.19, 42.84], [0.63, 9.9, 41.92], [-1.58, 8.76, 41.19], [4.47, 4.79, 40.22], [0.62, 9.92, 39.2], [-1.59, 8.79, 38.62], [0.06, 8.21, 37.58], [0.61, 9.91, 36.56], [-1.59, 8.78, 36.04], [4.47, 4.8, 35.01], [0.61, 9.92, 33.95], [-1.59, 8.78, 33.46], [0.06, 8.21, 32.4], [0.59, 9.91, 31.34], [-1.57, 8.79, 30.86], [4.49, 4.78, 29.87], [0.68, 10.21, 28.66], [-1.38, 8.75, 28.33], [0.1, 8.62, 26.87], [0.32, 10.7, 26.06], [-2.68, 5.35, 43.82], [-1.03, 4.78, 42.84], [-0.47, 6.49, 41.92], [-2.68, 5.35, 41.19], [-2.15, 7.06, 40.22], [-0.48, 6.51, 39.2], [-2.69, 5.38, 38.62], [-1.04, 4.8, 37.58], [-0.49, 6.5, 36.56], [-2.69, 5.37, 36.04], [-2.14, 7.07, 35.01], [-0.49, 6.51, 33.95], [-2.69, 5.37, 33.46], [-1.04, 4.8, 32.4], [-0.51, 6.51, 31.43], [-2.73, 5.34, 30.75], [-2.14, 7.07, 29.85], [-0.55, 6.22, 28.95], [-2.65, 5.79, 27.89], [-0.97, 5.0, 27.25], [-0.12, 6.64, 26.32]], "relaxed_positions_A": [[-2.63, 6.04, 6.77], [-0.13, 3.2, 6.77], [-2.28, 8.3, 6.58], [5.04, 5.46, 6.58], [1.04, 1.75, 8.15], [1.72, 4.59, 8.15], [-5.49, 5.69, 8.54], [2.74, 2.85, 8.54], [-1.05, 9.63, 8.96], [-1.71, 6.78, 8.96], [2.83, 5.37, 10.53], [-0.07, 8.21, 10.53], [2.18, 3.06, 10.51], [-4.94, 5.9, 10.51], [-1.67, 6.82, 12.06], [-1.09, 9.67, 12.06], [2.76, 2.84, 12.48], [0.0, 0.0, 12.48], [1.67, 4.54, 12.91], [1.09, 1.7, 12.91], [-2.83, 5.99, 14.45], [0.08, 3.15, 14.45], [-2.19, 8.31, 14.45], [4.94, 5.47, 14.45], [1.09, 1.7, 16.0], [1.67, 4.54, 16.0], [0.0, 0.0, 16.43], [2.76, 2.84, 16.43], [-1.09, 9.67, 16.85], [-1.67, 6.82, 16.85], [2.83, 5.38, 18.4], [-0.08, 8.22, 18.4], [2.19, 3.06, 18.4], [-4.94, 5.9, 18.4], [-1.66, 6.84, 19.95], [-1.08, 9.67, 19.92], [2.76, 2.86, 20.36], [5.49, 5.68, 20.38], [1.66, 4.55, 20.72], [1.07, 1.7, 20.7], [-2.79, 5.98, 22.27], [0.14, 3.2, 22.2], [-2.22, 8.44, 22.33], [4.75, 5.37, 22.42], [1.05, 1.59, 23.51], [1.48, 4.38, 23.84], [-0.01, 0.13, 24.24], [2.58, 2.68, 24.31], [-1.58, 9.04, 25.71], [-1.89, 6.65, 24.26], [2.88, 6.04, 6.77], [-0.13, 8.88, 6.77], [-2.28, 2.62, 6.58], [-0.47, 5.46, 6.58], [1.04, 7.43, 8.15], [-3.79, 4.59, 8.15], [0.02, 5.69, 8.54], [2.74, 8.53, 8.54], [-1.05, 3.94, 8.96], [3.8, 6.78, 8.96], [-2.68, 5.37, 10.53], [-0.07, 2.53, 10.53], [2.18, 8.75, 10.51], [0.57, 5.9, 10.51], [3.84, 6.82, 12.06], [-1.09, 3.98, 12.06], [2.76, 8.52, 12.48], [0.0, 5.68, 12.48], [-3.84, 4.54, 12.91], [1.09, 7.38, 12.91], [2.68, 5.99, 14.45], [0.08, 8.83, 14.45], [-2.19, 2.62, 14.45], [-0.57, 5.47, 14.45], [1.09, 7.38, 16.0], [-3.84, 4.54, 16.0], [0.0, 5.68, 16.43], [2.76, 8.52, 16.43], [-1.09, 3.98, 16.85], [3.84, 6.82, 16.85], [-2.68, 5.38, 18.4], [-0.08, 2.54, 18.4], [2.19, 8.74, 18.4], [0.57, 5.9, 18.4], [3.84, 6.83, 19.97], [-1.1, 3.99, 19.94], [-2.75, 2.84, 20.38], [-0.0, 5.69, 20.35], [-3.87, 4.53, 20.78], [1.11, 7.38, 20.78], [2.53, 5.94, 22.38], [0.08, 8.77, 22.29], [-2.09, 2.66, 22.41], [-0.51, 5.45, 22.31], [1.21, 7.32, 23.78], [-4.02, 4.44, 23.67], [-0.04, 5.82, 24.34], [-2.72, 3.0, 24.32], [-1.15, 4.25, 25.28], [3.99, 7.03, 25.05], [1.73, 7.62, 43.81], [3.39, 7.05, 42.83], [-1.57, 3.08, 41.91], [1.73, 7.62, 41.18], [-3.24, 3.65, 40.21], [-1.58, 3.1, 39.19], [1.72, 7.65, 38.61], [3.37, 7.07, 37.57], [-1.59, 3.09, 36.54], [1.72, 7.64, 36.03], [-3.24, 3.66, 35.0], [-1.59, 3.09, 33.94], [1.72, 7.64, 33.45], [3.37, 7.07, 32.39], [-1.61, 3.09, 31.31], [1.71, 7.63, 30.91], [-3.36, 3.6, 29.8], [-1.73, 3.45, 28.66], [1.53, 7.63, 28.4], [3.02, 6.93, 27.08], [2.09, 8.56, 26.2], [-0.47, 0.8, 43.81], [-4.33, 5.92, 42.83], [1.74, 1.94, 41.91], [-0.47, 0.8, 41.18], [0.06, 2.51, 40.21], [1.72, 1.96, 39.19], [-0.48, 0.83, 38.61], [-4.34, 5.93, 37.57], [1.72, 1.96, 36.54], [-0.48, 0.82, 36.03], [0.07, 2.52, 35.0], [1.72, 1.96, 33.94], [-0.48, 0.82, 33.45], [-4.34, 5.93, 32.39], [1.83, 1.92, 31.44], [-0.44, 0.87, 30.75], [-0.12, 2.68, 29.7], [1.69, 2.08, 28.88], [-0.69, 1.22, 28.11], [-4.43, 6.34, 27.35], [1.56, 2.21, 26.15], [0.63, 4.21, 43.81], [2.28, 3.64, 42.83], [2.84, 5.35, 41.91], [0.63, 4.21, 41.18], [1.17, 5.92, 40.21], [2.83, 5.37, 39.19], [0.62, 4.24, 38.61], [2.27, 3.66, 37.57], [2.82, 5.36, 36.54], [0.62, 4.23, 36.03], [1.17, 5.93, 35.0], [2.82, 5.37, 33.94], [0.62, 4.23, 33.45], [2.27, 3.66, 32.39], [2.87, 5.37, 31.37], [0.63, 4.22, 30.84], [1.18, 5.96, 29.83], [2.86, 5.34, 28.78], [0.6, 4.14, 28.16], [2.43, 3.68, 27.32], [2.24, 5.36, 26.32], [-1.57, 8.76, 43.81], [0.08, 8.19, 42.83], [0.64, 9.89, 41.91], [-1.57, 8.76, 41.18], [4.47, 4.79, 40.21], [0.62, 9.92, 39.19], [-1.58, 8.78, 38.61], [0.07, 8.21, 37.57], [0.62, 9.91, 36.54], [-1.58, 8.77, 36.03], [4.48, 4.8, 35.0], [0.62, 9.91, 33.94], [-1.59, 8.78, 33.45], [0.07, 8.21, 32.39], [0.59, 9.91, 31.33], [-1.57, 8.79, 30.86], [4.5, 4.78, 29.87], [0.68, 10.21, 28.66], [-1.38, 8.74, 28.32], [0.1, 8.61, 26.87], [0.33, 10.7, 26.05], [-2.68, 5.35, 43.81], [-1.02, 4.78, 42.83], [-0.47, 6.49, 41.91], [-2.67, 5.35, 41.18], [-2.14, 7.06, 40.21], [-0.48, 6.51, 39.19], [-2.68, 5.37, 38.61], [-1.03, 4.8, 37.57], [-0.48, 6.5, 36.54], [-2.69, 5.36, 36.03], [-2.14, 7.07, 35.0], [-0.48, 6.5, 33.94], [-2.69, 5.37, 33.45], [-1.03, 4.8, 32.39], [-0.51, 6.51, 31.41], [-2.73, 5.33, 30.75], [-2.14, 7.07, 29.84], [-0.55, 6.22, 28.94], [-2.65, 5.79, 27.9], [-0.98, 5.0, 27.25], [-0.13, 6.64, 26.32]], "largest_force_eV_per_A": 0.061}, "notes_on_the_results": {"warnings": ["The joined cell has rearranged, moving an atom of O in CaSnO₃ by 1.3 Å and an atom of O in HfO₂ by 1.8 Å, and another search could end elsewhere.", "The crystals have begun to react or mix, and the values include that. These atoms have lost at least half of their shortest bonds to their own crystal, and are bonded to the other: 1 O of CaSnO₃ (from Sn to Hf)."]}, "run_times": ["structure search with the learned potential PET-MAD and D3 (205 atoms): 754 s on 16 vCPUs (Intel Xeon).", "r²SCAN+rVV10 potentials and edges of a bulk crystal in our DFT code, 2 runs (6 to 20 atoms): 4 to 6 s each on 16 vCPUs (AMD EPYC).", "HSE06 band edges of a bulk crystal in our DFT code (20 atoms): 8 s on 60 vCPUs (AMD EPYC).", "HSE06 band edges of a bulk crystal in our DFT code (6 atoms): 7 s on 16 vCPUs (AMD EPYC).", "r²SCAN+rVV10 relaxation of a slab in our DFT code, 5 runs (100 to 205 atoms): 66 to 509 s each on 16 vCPUs (AMD EPYC, Intel Xeon).", "r²SCAN+rVV10 single point of a slab in our DFT code, 5 runs (100 to 205 atoms): 92 to 686 s each on 16 vCPUs (AMD EPYC, Intel Xeon)."]}